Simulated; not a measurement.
{"formula": "Ba2LaSbO6", "space_group": "C2/m", "property": "Bader charges", "method": {"name": "r²SCAN, with Bader's analysis of the density", "program": "our DFT code", "known_error": "In our tests on over 100 crystals, our DFT code's and VASP's mean charges of an element differed by 0.01 e in the median, and by about 0.3 e at most, in perchlorates, where our DFT code's match a calculation with all the electrons."}, "notes": ["A Bader charge is not an oxidation state: in a salt it's usually smaller, and in an alloy it also counts how the atoms share the space.", "Our own script averages the atoms' charges, and gives any maximum of the density on a bond between two like atoms of a non-metal or metalloid to those atoms.", "The values leave out spin–orbit coupling.", "The remaining notes are on the crystal's structure and ground state.", "The gap in r²SCAN is typically 20 to 30% too narrow, by our tests."], "structure": {"cell": {"a": 10.554, "b": 6.095, "c": 6.152, "beta": 125.24}, "sites": [["Ba", "4i", 0.2481, 0, 0.7441], ["La", "2a", 0, 0, 0], ["Sb", "2d", 0, 0.5, 0.5], ["O", "4i", 0.2721, 0, 0.2139], ["O", "8j", 0.0312, 0.2689, 0.3045]], "relaxed_in": "r²SCAN", "starting_structure": "a guess, made by putting other elements into a known structure and scaling its cell"}, "values": {"mean_charges_e": {"Ba": 1.59, "La": 2.1, "Sb": 3.02, "O": -1.38}, "mean_basin_volumes_Å3": {"Ba": 23.8, "La": 17.5, "Sb": 8.9, "O": 14.6}}, "ground_state": {"method": "r²SCAN", "program": "our DFT code", "energy_above_hull_meV_per_atom": 0, "magnetic_order": "none"}, "notes_on_the_results": {"notes": ["The remaining notes are on the crystal's structure and ground state.", "The crystal's relaxation began in space group P2_1/c with 20 atoms in the primitive cell, and ended within 0.03 Å of the higher symmetry of space group C2/m."]}, "run_times": {"this_property": ["Our DFT code, r²SCAN single point with Bader charges (10 atoms, 6×6×6 k-mesh): 12 s on 4 vCPUs (AMD EPYC)."]}}